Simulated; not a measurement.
{"property": "how strain changes a point defect's energies", "host": "zinc-blende BAs", "formula": "BAs", "defect": "Cu on a site of B", "symbol": "Cu_B", "method": "Plane-wave PAW DFT, in a supercell of 256 sites with one k-point away from Γ, Gaussian smearing of 0.01 eV and no symmetry, at 0 K and without vibrations, dispersion or spin–orbit coupling. Each charge starts from its own lowest site, structure and spin, which a search of many sites, rebonded shapes and random moves had found in r²SCAN and HSE06, without strain. Other low shapes or spins were tried again here, and any that came lower was taken. HSE06 relaxed the atoms to 0.005 eV/Å without strain, and to 0.01 at each strain of the series. DD-r²SCAN and r²SCAN each moved the atoms again, without strain. Each method has its own lattice and elastic constants, and its cutoff's middle is 390 eV in HSE06, 450 eV in DD-r²SCAN and 450 eV in r²SCAN. DD-r²SCAN is a dielectric-dependent global hybrid on r²SCAN, whose 10.7% of exact exchange is the inverse of r²SCAN's optical permittivity. G₀W₀ gives only the slope of the host's gap, on r²SCAN's orbitals and lattice and among 6×6×6 k-points. Each relaxed cell was searched for lower electronic states, with an open shell's net spin held. A strained one starts from the unstrained structure and magnetic order, so another form may come lower under strain. Dipoles come from the stress less the perfect supercell's, averaged over the defect's own symmetry. Charged formation energies have Kumagai and Oba's correction, with r²SCAN's static permittivity and its slope in the strain. Their dipoles take the band edge's own slope, in place of the program's estimated offset.", "known_error": "Against measurements, and as a share of their mean size, HSE06 missed the volumes of 12 dopants in Si, Ge, GaAs and diamond by 20% on average, the pressure shifts of 16 levels in Si, Ge, GaAs and InP by 19%, and the traceless dipoles of 6 defects in Si and diamond by 26%, with every clear sign right. Most of those levels' shifts are largely the band's own. No other host was checked, and so no oxide or nitride.", "definitions": "Strain and stress are positive in tension. The conventional cell's a lies along x and its b in the plane of x and y, and tensors are listed as xx, yy, zz, yz, xz and xy. The elastic dipole is minus the formation energy's slope in the strain, with the atoms' chemical potentials fixed. The relaxation volume is that energy's slope in the pressure, where 1 Å³ is 6.24 meV/GPa. It's the crystal's change of volume at a fixed number of sites. An atom's listed neighbours are only its nearest, and may leave out bonds that are over about a tenth longer. A charged defect's values depend on where its electrons go, and have the Fermi level tied to the valence band's top unless they name the conduction band. Where a strain splits either edge, dipoles and slopes take its mean, while the series takes the highest valence state and the lowest conduction one. Under biaxial strain the crystal is a film on the named plane with a free face, and under uniaxial stress a bar along the named direction with free sides, both by linear elasticity. Slopes are for the printed orientation under each equivalent plane or direction. The series takes at each sign the one that lowers the energy most, as if the defect could turn. Each charge is oriented and turned by itself, so the difference of two charges' printed slopes needn't be a level's.", "notes": ["At the charge 0: Another spin lay close in the search, so the spin is uncertain.", "At a biaxial strain of -1% in HSE06, the charge 0 may have changed its form, as its energy is 26 meV lower than the stresses account for.", "At a uniaxial strain of -1% in HSE06, the charge -1 may have changed its form, as its energy is 18 meV lower than the stresses account for."], "host_crystal": {"space_group": "F-43m", "a_b_c_Å": {"HSE06": [4.771, 4.771, 4.771], "DD-r²SCAN": [4.773, 4.773, 4.773], "r²SCAN": [4.785, 4.785, 4.785]}, "volume_per_atom_Å3": {"HSE06": 13.58, "DD-r²SCAN": 13.6, "r²SCAN": 13.69}, "bulk_modulus_GPa": {"HSE06": 146, "DD-r²SCAN": 145, "r²SCAN": 140}, "elastic_constants_in_HSE06_GPa": {"C11": 296, "C12": 71, "C44": 160}, "band_gap_eV": {"HSE06": 1.82, "DD-r²SCAN": 1.87, "r²SCAN": 1.38}, "gap_under_pressure_meV_per_GPa": {"HSE06": -6.7, "DD-r²SCAN": -6.5, "r²SCAN": -7.0, "G₀W₀": -5.5}, "dipole_to_add_per_unit_charge_for_the_conduction_band_in_HSE06_eV": [-1.0, -1.0, -1.0, 0.0, 0.0, 0.0]}, "states": [{"charge": 0, "net_spin_μB": 2, "structure_in_HSE06": {"point_group_within_0.04_Å": "mm2", "in_words": "One Cu has 4 As at 2.22 to 2.28 Å, and lies on a site of B, which in the perfect crystal has 4 neighbours at a mean 2.07 Å. The largest moments, in μB, are 0.36 on Cu, 0.24 on As, 0.24 on As and 0.10 on As.", "nearest_atoms_Å": ["Cu 0.00 0.00 0.00", "As 1.33 1.33 1.18", "As -1.33 -1.33 1.18", "As 1.29 -1.29 -1.37", "As -1.28 1.29 -1.37"]}, "Bader_charges_and_volumes_in_HSE06": "Cu +0.08 e and 13.6 Å³; the perfect host's As -0.20 e and 18.5 Å³; the perfect host's B +0.20 e and 8.7 Å³", "elastic_dipole_eV": {"HSE06": [11.8, 11.8, 7.7, 0.0, 0.0, 4.8], "DD-r²SCAN": [11.5, 11.5, 7.4, 0.0, 0.0, 4.7], "r²SCAN": [11.2, 11.2, 7.2, 0.0, 0.0, 4.5]}, "relaxation_volume_Å3": {"HSE06": 11.5, "DD-r²SCAN": 11.2, "r²SCAN": 11.3}, "slopes_of_the_formation_energy": {"meV_per_%_of_biaxial_strain": {"(0 0 1)": {"HSE06": -199, "DD-r²SCAN": -196, "r²SCAN": -191}, "(0 1 0), (1 0 0)": {"HSE06": -139, "DD-r²SCAN": -136, "r²SCAN": -133}}, "meV_per_%_of_strain_under_uniaxial_stress": {"[1 1 0]": {"HSE06": -147, "DD-r²SCAN": -145, "r²SCAN": -139}, "[1 -1 0]": {"HSE06": -49, "DD-r²SCAN": -49, "r²SCAN": -48}, "[1 0 -1], [0 1 1], [0 1 -1], [1 0 1]": {"HSE06": -68, "DD-r²SCAN": -67, "r²SCAN": -65}}}}, {"charge": -1, "net_spin_μB": 1, "structure_in_HSE06": {"point_group_within_0.04_Å": "-42m", "in_words": "One Cu has 4 As at 2.23 Å, and lies on a site of B, which in the perfect crystal has 4 neighbours at a mean 2.07 Å. The largest moments, in μB, are 0.24 on Cu.", "nearest_atoms_Å": ["Cu 0.00 0.00 0.00", "As 1.31 1.31 1.24", "As 1.31 -1.31 -1.24", "As -1.31 1.31 -1.24", "As -1.31 -1.31 1.24"]}, "Bader_charges_and_volumes_in_HSE06": "Cu +0.07 e and 13.3 Å³", "elastic_dipole_eV": {"HSE06": [13.1, 13.1, 5.0, 0.0, 0.0, 0.0], "DD-r²SCAN": [12.8, 12.8, 4.7, 0.0, 0.0, 0.0], "r²SCAN": [12.4, 12.4, 4.6, 0.0, 0.0, 0.0]}, "relaxation_volume_Å3": {"HSE06": 11.5, "DD-r²SCAN": 11.2, "r²SCAN": 11.2}, "relaxation_volume_with_the_Fermi_level_at_the_conduction_band_Å3": {"HSE06": 12.5, "DD-r²SCAN": 12.2, "r²SCAN": 12.3}, "slopes_of_the_formation_energy": {"meV_per_%_of_biaxial_strain": {"(0 0 1)": {"HSE06": -239, "DD-r²SCAN": -235, "r²SCAN": -227}, "(0 1 0), (1 0 0)": {"HSE06": -118, "DD-r²SCAN": -116, "r²SCAN": -113}}, "meV_per_%_of_strain_under_uniaxial_stress": {"[1 1 0], [1 -1 0]": {"HSE06": -117, "DD-r²SCAN": -116, "r²SCAN": -112}, "[1 0 -1], [0 1 1], [0 1 -1], [1 0 1]": {"HSE06": -58, "DD-r²SCAN": -57, "r²SCAN": -55}}}}, {"charge": -2, "net_spin_μB": 0, "structure_in_HSE06": {"point_group_within_0.04_Å": "-43m", "in_words": "One Cu has 4 As at 2.21 Å, and lies on a site of B, which in the perfect crystal has 4 neighbours at a mean 2.07 Å.", "nearest_atoms_Å": ["Cu 0.00 0.00 0.00", "As 1.28 1.28 1.28", "As 1.28 -1.28 -1.28", "As -1.28 1.28 -1.28", "As -1.28 -1.28 1.28"]}, "Bader_charges_and_volumes_in_HSE06": "Cu +0.01 e and 13.3 Å³", "elastic_dipole_eV": {"HSE06": [10.5, 10.5, 10.5, 0.0, 0.0, 0.0], "DD-r²SCAN": [10.2, 10.2, 10.2, 0.0, 0.0, 0.0], "r²SCAN": [9.9, 9.9, 9.9, 0.0, 0.0, 0.0]}, "relaxation_volume_Å3": {"HSE06": 11.6, "DD-r²SCAN": 11.3, "r²SCAN": 11.2}, "relaxation_volume_with_the_Fermi_level_at_the_conduction_band_Å3": {"HSE06": 13.7, "DD-r²SCAN": 13.3, "r²SCAN": 13.5}, "slopes_of_the_formation_energy": {"meV_per_%_of_biaxial_strain": {"(0 0 1), (0 1 0), (1 0 0)": {"HSE06": -160, "DD-r²SCAN": -157, "r²SCAN": -152}}, "meV_per_%_of_strain_under_uniaxial_stress": {"[1 1 0], [1 -1 0], [1 0 -1], [0 1 1], [0 1 -1], [1 0 1]": {"HSE06": -79, "DD-r²SCAN": -77, "r²SCAN": -75}}}}], "levels": [{"transition": "(0/-1)", "above_the_valence_band_eV": {"HSE06": 0.44, "DD-r²SCAN": 0.46, "r²SCAN": 0.28}, "growth_of_its_distance_from_the_valence_band_meV_per_GPa": {"HSE06": 0, "DD-r²SCAN": 0, "r²SCAN": -1}, "growth_of_its_distance_from_the_conduction_band_meV_per_GPa": {"HSE06": -6, "DD-r²SCAN": -6, "r²SCAN": -6}}, {"transition": "(-1/-2)", "above_the_valence_band_eV": {"HSE06": 1.0, "DD-r²SCAN": 1.02, "r²SCAN": 0.81}, "growth_of_its_distance_from_the_valence_band_meV_per_GPa": {"HSE06": 1, "DD-r²SCAN": 1, "r²SCAN": 0}, "growth_of_its_distance_from_the_conduction_band_meV_per_GPa": {"HSE06": -7, "DD-r²SCAN": -7, "r²SCAN": -7}}], "agreement_of_the_methods": "Each of the defect's volumes and slopes has 3 methods. Of the 18 that aren't close to zero, they agree on every sign, and their range is a median 4% of the largest size.", "series_in_HSE06": {"hydrostatic_pressure": {"volume_change_%": [-1.5, 0.0, 1.5], "pressure_GPa": [2.26, 0.0, -2.11], "band_gap_eV": [1.804, 1.819, 1.834], "charge_0": {"change_in_formation_energy_meV": [158, 0, -155], "mean_distance_from_Cu_to_its_4_nearest_As_Å": [2.24, 2.25, 2.261]}, "charge_-1": {"change_in_formation_energy_meV": [158, 0, -155], "mean_distance_from_Cu_to_its_4_nearest_As_Å": [2.222, 2.232, 2.242]}, "charge_-2": {"change_in_formation_energy_meV": [159, 0, -157], "mean_distance_from_Cu_to_its_4_nearest_As_Å": [2.206, 2.214, 2.224]}, "(0/-1)_above_the_valence_band_eV": [0.436, 0.436, 0.437], "(-1/-2)_above_the_valence_band_eV": [1.004, 1.003, 1.001]}, "biaxial_strain_on_(0 0 1)_unless_another_is_named": {"strain_%": [-2.0, -1.0, 0.0, 1.0, 2.0], "stress_GPa": [-7.17, -3.45, 0.0, 3.2, 6.18], "volume_change_per_unit_strain": 1.52, "band_gap_eV": [1.547, 1.685, 1.819, 1.603, 1.396], "rise_of_the_valence_top_beyond_its_mean_slope_meV": [111, 53, 0, 99, 195], "what_spin–orbit_coupling_would_add_to_that_rise_meV": [-2, -1, 0, -33, -47], "charge_0": {"plane": ["(0 1 0)", "(0 1 0)", null, "(0 0 1)", "(0 0 1)"], "change_in_formation_energy_meV": [126, 73, 0, -201, -405], "mean_distance_from_Cu_to_its_4_nearest_As_Å": [2.227, 2.237, 2.25, 2.261, 2.272]}, "charge_-1": {"plane": ["(0 1 0)", "(0 1 0)", null, "(0 0 1)", "(0 0 1)"], "change_in_formation_energy_meV": [113, 62, 0, -337, -668], "mean_distance_from_Cu_to_its_4_nearest_As_Å": [2.211, 2.221, 2.232, 2.242, 2.252]}, "charge_-2": {"change_in_formation_energy_meV": [94, 53, 0, -360, -715], "mean_distance_from_Cu_to_its_4_nearest_As_Å": [2.196, 2.205, 2.214, 2.224, 2.235]}, "(0/-1)_above_the_valence_band_eV": [0.424, 0.426, 0.436, 0.3, 0.174], "(-1/-2)_above_the_valence_band_eV": [0.983, 0.994, 1.003, 0.98, 0.955]}, "uniaxial_stress_along_[1 1 0]_unless_another_is_named": {"strain_%": [-1.0, 0.0, 1.0], "stress_GPa": [-3.36, 0.0, 3.17], "volume_change_per_unit_strain": 0.75, "band_gap_eV": [1.709, 1.819, 1.705], "rise_of_the_valence_top_beyond_its_mean_slope_meV": [70, 0, 48], "what_spin–orbit_coupling_would_add_to_that_rise_meV": [-26, 0, -14], "charge_0": {"direction": ["[1 -1 0]", null, "[1 1 0]"], "change_in_formation_energy_meV": [45, 0, -145], "mean_distance_from_Cu_to_its_4_nearest_As_Å": [2.245, 2.25, 2.256]}, "charge_-1": {"direction": ["[1 0 -1]", null, "[1 1 0]"], "change_in_formation_energy_meV": [-60, 0, -165], "mean_distance_from_Cu_to_its_4_nearest_As_Å": [2.227, 2.232, 2.237]}, "charge_-2": {"change_in_formation_energy_meV": [-64, 0, -176], "mean_distance_from_Cu_to_its_4_nearest_As_Å": [2.21, 2.214, 2.219]}, "(0/-1)_above_the_valence_band_eV": [0.332, 0.436, 0.416], "(-1/-2)_above_the_valence_band_eV": [0.999, 1.003, 0.992]}}, "run_times": ["r²SCAN relaxation and search for lower states of the perfect supercell, in the DFT code (256 atoms): 276 s on 16 vCPUs (AMD EPYC).", "r²SCAN relaxation, in the DFT code (256 atoms): 756 s on 16 vCPUs (AMD EPYC 9755).", "r²SCAN relaxation, in the DFT code (256 atoms): 485 s on 8 vCPUs (AMD EPYC).", "HSE06 relaxation and search for lower states of the perfect supercell, in the DFT code (256 atoms): 41 s on one H200.", "HSE06 relaxation, in the DFT code, 2 runs (256 atoms): 17 to 34 s each on one H100.", "HSE06 relaxation and search for lower states, in the DFT code, 5 runs (256 atoms): 51 to 128 s each on one H100.", "HSE06 relaxations and searches for lower states under strain of the perfect supercell, in the DFT code, 4 runs (256 atoms): 72 to 138 s each on one H200.", "HSE06 relaxations and searches for lower states under strain of the perfect supercell, in the DFT code, 2 runs (256 atoms): 84 to 144 s each on one H100.", "HSE06 relaxations and searches for lower states under strain, in the DFT code, 3 runs (256 atoms): 352 to 426 s each on one H100.", "DD-r²SCAN relaxation and search for lower states of the perfect supercell, in the DFT code (256 atoms): 54 s on one H200.", "DD-r²SCAN relaxation and search for lower states, in the DFT code, 3 runs (256 atoms): 72 to 81 s each on one H100.", "r²SCAN relaxation and search for lower states, in the DFT code, 3 runs (256 atoms): 597 to 1,379 s each on 16 vCPUs (AMD EPYC 9755, Intel Xeon)."]}